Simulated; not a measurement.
{"reaction": "Mo((CH3)3CN)2Cl2 + SiH3 → Mo((CH3)3CN)2Cl + SiH3Cl", "what": "Abstraction in the gas: SiH3 takes Cl from Mo.", "abbreviations": {"(CH3)3CN": "tert-butylimido, bound by N"}, "about": "One reaction of two uncharged molecules in the gas. The first is a precursor for atomic layer or chemical vapour deposition, a fragment of one or the product of its earlier exchanges, and the other a co-reactant, etchant, by-product or radical that it may meet. Such reactions run where doses overlap, and are only analogues of those on a surface. The reaction was listed by rule, so the same pair may react faster in another way, and its molecules may never have been made. Each is taken as a monomer, though some, such as BH3 and many of Al's, dimerise. Formulas show which atoms are joined, and no multiple bonds.", "method": {"program": "PySCF 2.15.1, in Gaussian basis sets with density fitting. Elements beyond Kr have scalar-relativistic core potentials, and lighter ones no relativity.", "search": "The learned potential OrbMol-v2 searched each molecule's shapes, conformers and spins. It sought the path from random guesses with the bonds half made, and by drawing the free molecules together, and followed each saddle down on both sides. Isomers of one complex are taken to interconvert freely.", "structures": "The lowest few forms of each molecule and the lowest path's saddles were relaxed in ωB97X-D3(BJ), in def2-TZVP with def2-SVP on C and H. So were that path's intermediates, and the reactants' complex and the deepest one where the potential binds them by over 34 kJ/mol, in one whole spin. That functional also gave the harmonic vibrations (by finite differences), the dipoles, the Mayer bond orders and the Hirshfeld charges, whose free atoms are spherical, spin-restricted Hartree–Fock ones.", "energies": "Single points on those structures in def2-TZVPD, with no counterpoise correction. ωB97M-V is the main method, and each molecule has the spin that is lowest in it. Open shells are unrestricted, and so is a singlet saddle, pair's complex or molecule with a partly filled d shell, where ωB97X-D3(BJ) finds that lower. Those states were tested for stability only in that functional, from which the others start. The d⁰ molecules of Cr, Ru and Os were tested too, unless a doubt says otherwise, but are taken as open shells only where all four functionals prefer that by 8 kJ/mol or more, since exact exchange favours it. Other singlet molecules are restricted and untested. r²SCAN has no exact exchange, and usually puts barriers too low. Spin–orbit coupling is left out, but for the levels of free O, OH and halogen atoms, which are from separate first-order PBE0 runs in our DFT code.", "thermal_terms": "Ideal gases at 1 bar, of rigid rotors with unscaled harmonic vibrations, each in one conformer. The entropy of modes under about 100 cm⁻¹ is damped by Grimme's formula. All the methods share these terms.", "rates": "Transition-state theory from the free reactants over each saddle, with Eckart's tunnelling. That is in series with their meeting, as hard spheres 5 Å across, and with the products' parting, by detailed balance with such a meeting (or for a single product, with its falling apart at kT/h). They're forward rates, in the limit of high pressure, with any complex in a steady state. An error of 10 kJ/mol changes one eightfold at 300 °C. The shared entropies' error can be tenfold too, and isn't in the spread."}, "known_errors": ["Against measurements on small molecules, ωB97M-V missed three of our five marks. Its reaction enthalpies are off by 7 kJ/mol on average (8%) in 27 cases with no transition metal, which passed, and by 20 (24%) in 14 with one, which missed. Its 16 rates of abstraction are off threefold on average, which passed. Its 12 other rates are off twentyfold, and their changes between like cases by 106%, which missed. The worst are its only two of transition metals: Ti(NMe2)4 with NH3 is ten million times too slow, for no known reason, and Fe(CO)4 with H2, which changes spin, 20,000 times too fast. Its 20 activation energies are off by 7 kJ/mol (42%), which missed. In that order CCSD(T), which lacks that Ti case, is off by 6%, 16%, elevenfold, eightfold and 21%. Four more cases have no calculated rate. Nearly all the rates are of silanes and germanes, and none is of Mo, W, Ru, Rh or Ir, nor of an exchange between centres, a silylation, an addition to an oxo or a transfer of O.", "In 47 random cases with a rate, most of them small, a separate search from other random starts gave one over ten times higher in 1 (2%), by 300,000 times, and over ten times lower in 2.", "DFT refines only the potential's lowest saddle for a stage, unless that fails. "], "molecules": {"Mo((CH3)3CN)2Cl2": {"spin": "singlet", "reacting_bonds": ["Mo–Cl 2.29 Å, order 0.93"], "charges_e": ["Mo +0.70"], "dipole_D": 4.98, "symmetry_number": 2}, "SiH3": {"spin": "doublet", "dipole_D": 0.01, "symmetry_number": 3}, "Mo((CH3)3CN)2Cl": {"spin": "doublet", "charges_e": ["Mo +0.64"], "dipole_D": 3.97, "symmetry_number": 1}, "SiH3Cl": {"spin": "singlet", "reacting_bonds": ["Si–Cl 2.05 Å, order 1.13"], "charges_e": ["Si +0.34"], "dipole_D": 1.34, "symmetry_number": 3}}, "reaction_enthalpy_at_298_K_kJ_mol": {"ωB97M-V": -61.0, "PW6B95-D3(BJ)": -44.6, "PBE0-D3(BJ)": -35.8, "r²SCAN-D4": -21.3, "range": "39.7 kJ/mol, 98% of their mean size", "signs": "agree"}, "of_which_zero_point_kJ_mol": 7.8, "reaction_entropy_at_298_K_J_mol_K": 16.9, "ωB97M-V_reaction_free_energy_at_1_bar_kJ_mol": {"100 °C": -67.5, "200 °C": -69.3, "300 °C": -71.0, "400 °C": -72.7}, "paths": [{"whole_spin": "doublet", "tries": 336, "path": "The lowest found. A lower one may exist.", "stages": [{"saddle_between": "the reactants' complex and the products' complex, by descents on the potential, whose saddle is like this one", "imaginary_mode_cm-1": "126i", "enthalpy_over_the_free_reactants_at_298_K_kJ_mol": {"ωB97M-V": -46.2, "PW6B95-D3(BJ)": -46.4, "PBE0-D3(BJ)": -41.3, "r²SCAN-D4": -29.5, "range": "16.9 kJ/mol, 41% of their mean size", "signs": "agree"}, "of_which_zero_point_kJ_mol": 9.3, "entropy_at_298_K_J_mol_K": -155.4, "parting": ["Mo–Cl 2.51 Å, order 0.49"], "forming": ["Si–Cl 2.25 Å, order 0.74"], "other_bonds_between_the_two": ["Mo–Si 2.76 Å, order 0.45"], "charge_on_the_first_reactants_atoms_e": -0.06, "spin_on_them": 0.76, "structure_Å": "Mo 0.00 0.00 0.00; C 2.28 1.38 2.76; H 2.31 0.34 3.14; H 2.90 1.43 1.86; H 2.70 2.05 3.52; C 0.83 1.78 2.44; C 0.79 3.20 1.85; H -0.24 3.47 1.58; H 1.41 3.27 0.95; H 1.15 3.93 2.59; C -0.05 1.68 3.68; H -1.10 1.94 3.44; H 0.30 2.37 4.46; H -0.03 0.66 4.09; N 0.33 0.84 1.46; C 2.79 1.89 -1.65; H 3.39 2.56 -2.30; H 2.74 2.33 -0.65; H 3.31 0.92 -1.58; C 1.39 1.70 -2.24; C 1.46 1.07 -3.63; H 0.45 0.90 -4.04; H 1.98 0.09 -3.59; H 2.02 1.72 -4.33; C 0.63 3.03 -2.29; H 1.16 3.74 -2.94; H 0.55 3.47 -1.28; H -0.39 2.88 -2.68; N 0.67 0.79 -1.37; Cl -2.28 -1.00 -0.30; Cl 0.87 -2.15 0.16; Si -2.41 1.23 -0.55; H -3.66 1.34 0.24; H -1.61 2.42 -0.16; H -2.65 1.27 -2.00"}], "lowest_complexes_found": [{"what": "the products' complex", "enthalpy_over_the_free_reactants_at_298_K_kJ_mol": {"ωB97M-V": -96.9, "PW6B95-D3(BJ)": -78.3, "PBE0-D3(BJ)": -70.7, "r²SCAN-D4": -50.9, "range": "46.0 kJ/mol, 62% of their mean size", "signs": "agree"}, "entropy_at_298_K_J_mol_K": -139.4, "parting": ["Mo–Cl 2.61 Å, order 0.34"], "forming": ["Si–Cl 2.12 Å, order 0.90"], "charge_on_the_first_reactants_atoms_e": -0.16, "spin_on_them": 0.98}]}], "rates": {"°C": [100, 200, 300, 400], "log10_rate_constant_cm3_per_molecule_and_s": {"ωB97M-V": [-9.4, -9.6, -10.2, -10.6], "PW6B95-D3(BJ)": [-9.4, -9.6, -10.1, -10.6], "PBE0-D3(BJ)": [-9.5, -10.0, -10.6, -11.0], "r²SCAN-D4": [-10.5, -11.2, -11.6, -11.9], "range": [1.1, 1.6, 1.5, 1.3]}, "ωB97M-V_log10_chance_per_collision": [0.0, -0.3, -0.9, -1.4], "ωB97M-V_limited_at_300_°C_by": "a saddle", "ωB97M-V_tunnelling_factor_at_the_highest_saddle": [1.0, 1.0, 1.0, 1.0]}, "doubts": ["Some of these results are doubtful; see the notes after them."], "notes_on_the_results": {"doubts": ["Its highest saddle lies below the free reactants in electronic energy, where transition-state theory overstates the rate. No barrier was sought on the way into the complex before it."]}, "run_times": ["search over shapes, conformers and spins, with the learned potential OrbMol-v2, 2 runs (30 to 31 atoms): 95 to 149 s each on 16 vCPUs (AMD EPYC, Intel Xeon).", "ωB97X-D3(BJ) relaxations and vibrations, and single points in four functionals, in PySCF, 2 runs (30 to 31 atoms): 3,933 to 6,544 s each on 16 vCPUs (AMD EPYC, Intel Xeon).", "search over shapes, conformers and spins, with the learned potential OrbMol-v2, 2 runs (4 to 5 atoms): 12 s each on 4 vCPUs (AMD EPYC).", "ωB97X-D3(BJ) relaxations and vibrations, and single points in four functionals, in PySCF, 2 runs (4 to 5 atoms): 22 to 37 s each on 4 vCPUs (AMD EPYC).", "search for a reaction's path, with the learned potential OrbMol-v2, 2 runs (35 atoms): 2,595 to 6,432 s each on 16 vCPUs (AMD EPYC).", "ωB97X-D3(BJ) saddle search and vibrations, and single points in four functionals, in PySCF (35 atoms): 8,325 s on 32 vCPUs (AMD EPYC).", "ωB97X-D3(BJ) relaxation of a complex, its vibrations, and single points in four functionals, in PySCF (35 atoms): 9,428 s on 32 vCPUs (AMD EPYC).", "ωB97X-D3(BJ) relaxation of a complex, in PySCF (35 atoms): 6,098 s on 32 vCPUs (AMD EPYC)."]}